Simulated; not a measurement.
{"material": "W", "structure_type": "bcc", "space_group": "Im-3m (229)", "method": "Plane-wave PAW DFT, on a perfect, fully ordered crystal. r²SCAN, PBEsol and RPBE each relaxed it at 0 K within its space group, and searched its primitive cell for a lower electronic or magnetic state. Each keeps its own lattice. The main method is r²SCAN, whose lattice and moments any further method takes, with no such search. Spin–orbit coupling is left out unless it's named. The values are thermal means at 295 K over the interpolated bands' Fermi surface, of both spins. ρλ is the resistivity times the mean free path if every state has the same path, and at equal specularity and reflection a lower one usually means that walls and grain boundaries cost less. Its mean is that of the mean conductivity. The ballistic conductance is per area of the named plane. Sheets are counted in the double-zone scheme where the space group sticks bands together. These values have no lab check of their own.", "conventional_cell_by_method": {"r²SCAN": {"a_A": 3.169}, "PBEsol": {"a_A": 3.1544}, "RPBE": {"a_A": 3.1972}}, "primitive_cell_in_r²SCAN": {"vectors_A": [[-1.5845, 1.5845, 1.5845], [1.5845, -1.5845, 1.5845], [1.5845, 1.5845, -1.5845]], "fractional_sites": [["W", 0.0, 0.0, 0.0]]}, "by_method": {"r²SCAN": {"rho_lambda_1e-16_ohm_m2": 8.88, "ballistic_conductance_1e15_S_m2": {"(001)": 0.884, "(110)": 0.803, "(111)": 0.844, "mean over all planes": 0.844}, "area_of_both_spins_per_A2": 34.4, "mean_speed_1e5_m_s": 10.2, "states_per_eV_and_atom": 0.371}, "PBEsol": {"rho_lambda_1e-16_ohm_m2": 7.87, "ballistic_conductance_1e15_S_m2": {"(001)": 0.989, "(110)": 0.91, "(111)": 0.956, "mean over all planes": 0.953}, "area_of_both_spins_per_A2": 38.8, "mean_speed_1e5_m_s": 9.83, "states_per_eV_and_atom": 0.44}, "RPBE": {"rho_lambda_1e-16_ohm_m2": 8.74, "ballistic_conductance_1e15_S_m2": {"(001)": 0.896, "(110)": 0.818, "(111)": 0.859, "mean over all planes": 0.858}, "area_of_both_spins_per_A2": 35.0, "mean_speed_1e5_m_s": 9.49, "states_per_eV_and_atom": 0.425}, "r²SCAN with spin–orbit coupling": {"rho_lambda_1e-16_ohm_m2": 10.3, "ballistic_conductance_1e15_S_m2": {"(001)": 0.763, "(110)": 0.694, "(111)": 0.733, "mean over all planes": 0.731}, "area_of_both_spins_per_A2": 29.8, "mean_speed_1e5_m_s": 9.69, "states_per_eV_and_atom": 0.34}, "LAK": {"rho_lambda_1e-16_ohm_m2": 10.2, "ballistic_conductance_1e15_S_m2": {"(001)": 0.781, "(110)": 0.698, "(111)": 0.736, "mean over all planes": 0.738}, "area_of_both_spins_per_A2": 30.1, "mean_speed_1e5_m_s": 10.5, "states_per_eV_and_atom": 0.322}, "TASK": {"rho_lambda_1e-16_ohm_m2": 9.14, "ballistic_conductance_1e15_S_m2": {"(001)": 0.862, "(110)": 0.779, "(111)": 0.82, "mean over all planes": 0.821}, "area_of_both_spins_per_A2": 33.5, "mean_speed_1e5_m_s": 10.8, "states_per_eV_and_atom": 0.341}, "HSE06": {"rho_lambda_1e-16_ohm_m2": 9.95, "ballistic_conductance_1e15_S_m2": {"(001)": 0.796, "(110)": 0.713, "(111)": 0.751, "mean over all planes": 0.753}, "area_of_both_spins_per_A2": 30.7, "mean_speed_1e5_m_s": 11.5, "states_per_eV_and_atom": 0.297}}, "mean_rho_lambda": {"range_across_methods_as_percent_of_their_mean": 26.0, "over_copper's_in_the_same_functional": {"r²SCAN": 1.35, "PBEsol": 1.21, "RPBE": 1.26, "r²SCAN with spin–orbit coupling": 1.56, "LAK": 1.54, "TASK": 1.39, "HSE06": 1.51}}, "sheets_in_r²SCAN_at_0_K_with_at_least_1_percent_of_the_area": [{"copies": 1, "form": "closed, around electrons", "percent_of_the_area": 51.0, "mean_speed_1e5_m_s": 8.04}, {"copies": 1, "form": "closed, around holes", "percent_of_the_area": 31.0, "mean_speed_1e5_m_s": 15.0}, {"copies": 6, "form": "closed, around holes", "percent_of_the_area": 14.0, "mean_speed_1e5_m_s": 7.95}, {"copies": 6, "form": "closed, around electrons", "percent_of_the_area": 3.2, "mean_speed_1e5_m_s": 8.7}], "percent_of_the_projected_states_within_0.1_eV_of_the_Fermi_level_in_r²SCAN": {"W s": 3, "W p": 11, "W d": 86}, "run_times": ["r²SCAN relaxation of the crystal, with a search for lower electronic states, in the DFT code (1 atoms): 16 s on 16 vCPUs (AMD EPYC).", "PBEsol relaxation of the crystal, with a search for lower electronic states, in the DFT code (1 atoms): 10 s on 32 vCPUs (AMD EPYC).", "RPBE relaxation of the crystal, with a search for lower electronic states, in the DFT code (1 atoms): 10 s on 32 vCPUs (AMD EPYC).", "r²SCAN Fermi surface, in the DFT code (1 atoms): 8 s on 16 vCPUs (AMD EPYC).", "PBEsol Fermi surface, in the DFT code (1 atoms): 4 s on 16 vCPUs (AMD EPYC).", "RPBE Fermi surface, in the DFT code (1 atoms): 4 s on 16 vCPUs (AMD EPYC).", "r²SCAN with spin–orbit coupling Fermi surface, in the DFT code (1 atoms): 5 s on 16 vCPUs (AMD EPYC).", "LAK Fermi surface, in the DFT code (1 atoms): 5 s on 16 vCPUs (AMD EPYC).", "TASK Fermi surface, in the DFT code (1 atoms): 4 s on 16 vCPUs (AMD EPYC).", "HSE06 Fermi surface, in the DFT code (1 atoms): 6 s on 16 vCPUs (AMD EPYC)."]}